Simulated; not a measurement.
{"material": "Fm-3m Au(111) on Pbca HfO₂(011)", "family": "metals on semiconductors and insulators", "design": {"substrate": "HfO2 Pbca", "film": "Au", "fit": 1}, "method": "One abrupt interface between two stoichiometric slabs in vacuum, at 0 K, with the film strained to the substrate. Indices are on the axes of each space group's standard setting. Each crystal was relaxed beforehand in r²SCAN+rVV10 in VASP. The learned potential PET-MAD ranked its faces and endings, and with D3 chose the arrangement, and but for magnetic metals and some other magnets set the film's thinning and inner displacements and each slab's far face, which DFT holds as they are. r²SCAN+rVV10 in our DFT code (PAW, 480 eV, dipole correction) relaxed up to 6 Å on each side of the interface, and the same atoms of each slab alone, for up to three pairs of endings. The values are those of the pair with the highest work of separation less the cost of its two cuts, which is the potential's less what the bare slabs gain in DFT. Band edges are those of the unstrained bulk crystals in HSE06, plus any spin–orbit shift from r²SCAN in VASP, lined up by the atoms' potentials in each slab's middle, and followed to the interface along any field there.", "check_against_measurements": {"summary": "The barriers were compared with published measurements on 249 pairs, whatever face was measured and with a pair's two barriers related by its measured gap, and were 0.45 eV off for electrons and 0.53 for holes (root mean square), with the largest misses on wide gaps. Their differences between two substrates under one metal beat predicting none, though for electrons only narrowly without the gaps of over 5 eV, but those between two metals on one substrate didn't: they were 0.44 eV off against 0.38, though 70% of those measured at 0.2 eV or more had the right sign. The works were compared with those of 62 pairs, mostly from liquid drops on ceramics or glass and then raised by 28% (the median by which the solid metals' calculated surface energies exceed their liquids' measured surface tensions), and were 0.76 J/m² too high on average, most of all on nitrides, SiC and diamond, and their differences were worse than predicting none (1.04 against 0.54 J/m²). The dipole is unchecked. Where two metals' barriers were calculated to differ by 0.65 eV or more, the measured difference was typically a third of that, so a ranking of metals is the calculation's, and may not hold in real contacts. The 25 electron barriers that were calculated at 0.6 eV or less, with 1.5 eV or more for holes, were 0.5 eV too low on average. About a fifth of the library was added after this comparison: most of its magnets, ordered alloys and semimetals, every crystal of over 24 atoms, and those with Pr, Nd or a noble gas. Eleven electron barriers with those metals, seven of them Cr's, were then 0.77 eV off, or 0.43 without Cr on BN, which was 2.2 eV too low. Three more were stopped unfinished.", "properties": {"electron barrier": {"bar": "missed, with an error in a change of substrate of 0.63 eV, against a bar of 0.40 and 1.31 for predicting no change", "least_change_taken_as_resolved": "0.65 eV"}, "hole barrier": {"bar": "missed, with an error in a change of substrate of 0.80 eV, against a bar of 0.40 and 1.71 for predicting no change", "least_change_taken_as_resolved": "0.8 eV"}}, "failed": {"a barrier's change between two metals on one substrate": "an error of 0.44 eV, against a bar of 0.40 and 0.38 for predicting no change", "work of separation": "an error in a change of 1.04 J/m², against a bar of 0.45 and 0.54 for predicting no change"}}, "warnings": ["Nothing tests how far the two crystals would react in time, or whether this interface could be grown. Other faces, endings or oxygen contents can give very different values."], "caution": "Some of these results are doubtful; see the notes after them.", "substrate": {"formula": "HfO2", "space_group": "Pbca", "lattice_lengths_A": [5.037, 9.968, 5.214], "face": "(011)", "cells_in_the_ending": 1, "outer_planes_before_relaxing": "HfO, HfO₂ at 0.4 Å, O₃ at 0.8 Å, HfO at 1.2 Å", "on_the_relaxed_bare_face": "each element's outermost atom lies at a depth of 0.0 Å for O and 0.7 Å for Hf", "hse06_gap_eV": 6.01, "r2scan_rvv10_gap_without_spin_orbit_coupling_eV": 4.88, "spin_orbit_coupling_included": true, "bare_ionisation_energy_eV": 7.66, "bare_electron_affinity_eV": 1.66}, "film": {"formula": "Au", "space_group": "Fm-3m", "lattice_lengths_A": [4.112, 4.112, 4.112], "face": "(111)", "cells_in_the_ending": 1, "outer_planes_before_relaxing": "Au, Au at 2.4 Å", "note": "The lattice lengths are the unstrained crystal's, and the bare levels the strained film's.", "bare_work_function_eV": 5.34}, "fit": "8 cells of Au(111) on 1 of HfO₂(011), with [1-21] along [100], in 56.7 Å² and 136 atoms; the film is strained by +0.0% and −3.3% in the plane and +2.2% along its normal", "values": {"electron_barrier_eV": 3.2, "hole_barrier_eV": 2.81, "work_of_separation_J_per_m2": 0.93, "shortest_distance_across_A": 2.21, "interface_dipole_eV": 0.48}, "standard_errors": {}, "definitions": {"electron_barrier_eV": "The substrate's conduction edge less the Fermi level.", "hole_barrier_eV": "The Fermi level less the substrate's valence edge.", "work_of_separation_J_per_m2": "The energy to part the interface into two relaxed slabs, with the film still strained.", "shortest_distance_across_A": "The shortest distance between an atom of the substrate and one of the film.", "interface_dipole_eV": "How far joining raises the film's levels against the substrate's, from where a common vacuum level puts them."}, "search": ["the learned potential PET-MAD, with D3's dispersion, relaxed 32 placings, and has a work of separation of 0.88 J/m² for this one", "HfO₂ ends, before relaxing and in one cell of its face, in HfO, HfO₂ at 0.4 Å, O₃ at 0.8 Å, HfO at 1.2 Å"], "other_endings": [], "bonding": "shortest distance across 2.21 Å (Au–O, the film's atom first); contacts within 1.17 times their covalent radii and 0.7 Å of both atoms' shortest: Au–O 1.8 per nm² at 2.21 Å, Au–Hf 8.8 per nm² at 2.89–3.34 Å", "structure": {"cell_A": [[5.037, 0.0, 0.0], [0.0, 11.249, 0.0], [0.0, 0.0, 43.2]], "symbols": "Hf O Hf O O O O O O Hf O Hf Hf O Hf O O O O O O Hf O Hf Hf O Hf O O O O O O Hf O Hf Hf O Hf O O O O O O Hf O Hf Hf O Hf O O O O O O Hf O Hf Hf O Hf O O O O O O Hf O Hf Hf O Hf O O O O O O Hf O Hf Hf O Hf O O O O O O Hf O Hf Au Au Au Au Au Au Au Au Au Au Au Au Au Au Au Au Au Au Au Au Au Au Au Au Au Au Au Au Au Au Au Au Au Au Au Au Au Au Au Au", "substrate_atoms": 96, "positions_from_the_learned_potential_A": [[4.28, 10.66, 7.41], [0.53, 0.67, 6.62], [1.38, 4.96, 7.32], [2.39, 6.56, 6.76], [2.56, 3.29, 7.41], [0.1, 3.3, 7.52], [2.68, 9.3, 7.7], [0.12, 8.84, 7.56], [4.64, 5.66, 7.97], [3.68, 7.47, 8.01], [3.07, 0.69, 8.33], [1.3, 1.78, 8.11], [3.85, 3.84, 9.0], [2.06, 5.07, 9.16], [1.35, 9.25, 9.3], [0.37, 11.08, 9.1], [0.03, 7.66, 9.77], [2.56, 7.58, 9.78], [0.06, 2.3, 9.86], [2.56, 2.43, 10.04], [3.1, 10.03, 10.29], [3.75, 0.72, 10.35], [4.47, 5.0, 10.63], [1.21, 6.14, 10.7], [3.83, 8.39, 11.38], [0.64, 9.46, 11.38], [1.23, 2.57, 11.7], [1.88, 4.49, 11.81], [2.51, 0.84, 12.01], [5.02, 0.79, 12.12], [2.51, 6.88, 12.23], [5.02, 6.82, 12.34], [4.37, 3.17, 12.56], [3.75, 5.11, 12.64], [3.18, 9.52, 12.94], [1.29, 10.56, 12.96], [3.75, 1.52, 13.7], [1.86, 2.56, 13.73], [1.29, 6.97, 14.03], [0.66, 8.91, 14.11], [0.01, 5.26, 14.32], [2.53, 5.2, 14.43], [0.01, 0.05, 14.54], [2.53, 11.24, 14.65], [3.18, 7.59, 14.87], [3.81, 9.52, 14.95], [4.37, 2.69, 15.25], [1.23, 3.73, 15.27], [3.81, 5.94, 16.01], [0.66, 6.98, 16.04], [1.23, 0.14, 16.34], [1.86, 2.08, 16.42], [2.51, 9.67, 16.63], [5.02, 9.62, 16.74], [2.51, 4.47, 16.85], [5.02, 4.41, 16.96], [4.37, 0.75, 17.18], [3.75, 2.69, 17.26], [3.18, 7.11, 17.56], [1.29, 8.15, 17.58], [3.75, 10.35, 18.32], [1.86, 0.14, 18.35], [1.29, 4.56, 18.65], [0.66, 6.49, 18.73], [0.01, 2.84, 18.94], [2.53, 2.78, 19.05], [0.01, 8.88, 19.16], [2.54, 8.81, 19.27], [3.15, 5.18, 19.49], [3.81, 7.1, 19.58], [4.41, 0.2, 19.91], [1.21, 1.28, 19.9], [3.81, 3.54, 20.61], [0.59, 4.64, 20.66], [1.27, 8.96, 20.95], [1.95, 10.89, 20.98], [2.5, 7.25, 21.27], [5.0, 7.33, 21.38], [2.48, 2.08, 21.49], [5.02, 2.01, 21.52], [4.66, 9.79, 22.2], [3.72, 0.38, 21.97], [3.02, 4.59, 22.18], [1.23, 5.79, 22.28], [3.73, 7.87, 23.06], [1.94, 8.98, 22.97], [1.35, 2.18, 23.23], [0.44, 4.02, 23.35], [4.93, 0.78, 23.71], [2.37, 0.37, 23.55], [4.97, 6.41, 23.72], [2.5, 6.38, 23.87], [2.72, 3.03, 24.45], [3.73, 4.73, 24.09], [4.41, 8.99, 24.63], [0.85, 10.27, 24.02], [0.28, 4.54, 36.58], [1.95, 4.54, 34.09], [1.11, 5.95, 31.66], [0.26, 4.53, 29.26], [1.92, 4.53, 26.82], [0.28, 7.35, 36.58], [1.95, 7.35, 34.09], [1.11, 8.76, 31.66], [0.25, 7.36, 29.21], [1.9, 7.32, 26.75], [2.79, 5.95, 36.58], [4.47, 5.95, 34.09], [3.63, 7.36, 31.66], [2.77, 5.94, 29.25], [4.43, 5.88, 26.78], [0.28, 10.16, 36.58], [1.95, 10.16, 34.09], [1.11, 0.33, 31.66], [0.25, 10.16, 29.24], [1.89, 10.16, 26.73], [2.79, 8.76, 36.58], [4.47, 8.76, 34.09], [3.63, 10.17, 31.66], [2.77, 8.76, 29.21], [4.41, 8.7, 26.82], [0.28, 1.73, 36.58], [1.95, 1.73, 34.09], [1.11, 3.14, 31.66], [0.27, 1.72, 29.24], [1.94, 1.69, 26.77], [2.79, 0.32, 36.58], [4.47, 0.32, 34.09], [3.63, 1.73, 31.66], [2.78, 0.31, 29.23], [4.44, 0.33, 26.78], [2.79, 3.13, 36.58], [4.47, 3.13, 34.09], [3.63, 4.55, 31.66], [2.78, 3.12, 29.24], [4.49, 3.11, 26.79]], "relaxed_positions_A": [[4.28, 10.66, 7.41], [0.53, 0.67, 6.62], [1.38, 4.96, 7.32], [2.39, 6.56, 6.76], [2.56, 3.29, 7.41], [0.1, 3.3, 7.52], [2.68, 9.3, 7.7], [0.12, 8.84, 7.56], [4.64, 5.66, 7.97], [3.68, 7.47, 8.01], [3.07, 0.69, 8.33], [1.3, 1.78, 8.11], [3.85, 3.84, 9.0], [2.06, 5.07, 9.16], [1.35, 9.25, 9.3], [0.37, 11.08, 9.1], [0.03, 7.66, 9.77], [2.56, 7.58, 9.78], [0.06, 2.3, 9.86], [2.56, 2.43, 10.04], [3.1, 10.03, 10.29], [3.75, 0.72, 10.35], [4.47, 5.0, 10.63], [1.21, 6.14, 10.7], [3.83, 8.39, 11.38], [0.64, 9.46, 11.38], [1.23, 2.57, 11.7], [1.88, 4.49, 11.81], [2.51, 0.84, 12.01], [5.02, 0.79, 12.12], [2.51, 6.88, 12.23], [5.02, 6.82, 12.34], [4.37, 3.17, 12.56], [3.75, 5.11, 12.64], [3.18, 9.52, 12.94], [1.29, 10.56, 12.96], [3.75, 1.52, 13.7], [1.86, 2.56, 13.73], [1.29, 6.97, 14.03], [0.66, 8.91, 14.11], [0.01, 5.26, 14.32], [2.53, 5.2, 14.43], [0.01, 0.05, 14.54], [2.53, 11.24, 14.65], [3.18, 7.59, 14.87], [3.81, 9.52, 14.95], [4.37, 2.69, 15.25], [1.23, 3.73, 15.27], [3.81, 5.94, 16.01], [0.66, 6.98, 16.04], [1.23, 0.14, 16.34], [1.86, 2.08, 16.42], [2.51, 9.67, 16.63], [5.02, 9.62, 16.74], [2.51, 4.47, 16.85], [5.02, 4.41, 16.96], [4.37, 0.75, 17.18], [3.75, 2.69, 17.26], [3.18, 7.11, 17.56], [1.29, 8.15, 17.58], [3.75, 10.35, 18.32], [1.86, 0.14, 18.35], [1.29, 4.56, 18.65], [0.66, 6.49, 18.73], [0.01, 2.84, 18.94], [2.53, 2.78, 19.05], [0.01, 8.88, 19.16], [2.55, 8.81, 19.27], [3.16, 5.18, 19.48], [3.81, 7.09, 19.58], [4.4, 0.21, 19.9], [1.22, 1.28, 19.89], [3.81, 3.54, 20.62], [0.59, 4.63, 20.66], [1.27, 8.96, 20.95], [1.94, 10.88, 20.98], [2.49, 7.24, 21.26], [4.99, 7.32, 21.38], [2.48, 2.08, 21.49], [5.02, 2.0, 21.53], [4.66, 9.79, 22.18], [3.71, 0.37, 21.97], [3.02, 4.59, 22.18], [1.22, 5.78, 22.28], [3.73, 7.87, 23.06], [1.94, 8.97, 22.97], [1.33, 2.17, 23.23], [0.42, 4.01, 23.34], [4.92, 0.77, 23.71], [2.36, 0.36, 23.53], [4.96, 6.4, 23.72], [2.49, 6.38, 23.87], [2.7, 3.04, 24.46], [3.72, 4.73, 24.08], [4.41, 8.99, 24.61], [0.85, 10.27, 24.02], [0.29, 4.53, 36.49], [1.96, 4.53, 34.0], [1.12, 5.94, 31.57], [0.26, 4.53, 29.21], [1.92, 4.54, 26.79], [0.29, 7.34, 36.49], [1.96, 7.34, 34.0], [1.12, 8.75, 31.57], [0.26, 7.35, 29.16], [1.92, 7.32, 26.72], [2.81, 5.93, 36.49], [4.48, 5.93, 34.0], [3.64, 7.34, 31.57], [2.77, 5.94, 29.19], [4.44, 5.89, 26.76], [0.29, 10.15, 36.49], [1.96, 10.15, 34.0], [1.12, 0.31, 31.57], [0.26, 10.15, 29.18], [1.91, 10.16, 26.7], [2.81, 8.74, 36.49], [4.48, 8.74, 34.0], [3.64, 10.16, 31.57], [2.78, 8.75, 29.15], [4.43, 8.71, 26.8], [0.29, 1.71, 36.49], [1.96, 1.71, 34.0], [1.12, 3.13, 31.57], [0.27, 1.71, 29.17], [1.97, 1.7, 26.73], [2.81, 0.31, 36.49], [4.48, 0.31, 34.0], [3.64, 1.72, 31.57], [2.79, 0.31, 29.17], [4.46, 0.34, 26.74], [2.81, 3.12, 36.49], [4.48, 3.12, 34.0], [3.64, 4.53, 31.57], [2.79, 3.11, 29.18], [4.51, 3.12, 26.76]], "largest_force_eV_per_A": 0.041}, "notes_on_the_results": {"known_limit": "Against measurements of liquid metals on crystals with a gap, this method's works of separation did worse than predicting no change. They are those of ideal, clean faces, and can be many times the measured ones, above all on diamond, SiC and nitrides. "}, "run_times": ["structure search with the learned potential PET-MAD and D3 (136 atoms): 320 s on 16 vCPUs (AMD EPYC).", "r²SCAN+rVV10 potentials and edges of a bulk crystal in our DFT code (24 atoms): 12 s on 16 vCPUs (Intel Xeon).", "HSE06 band edges of a bulk crystal in our DFT code (24 atoms): 25 s on 60 vCPUs (AMD EPYC).", "r²SCAN+rVV10 relaxation of a slab in our DFT code, 3 runs (40 to 136 atoms): 74 to 688 s each on 16 vCPUs (AMD EPYC, Intel Xeon).", "r²SCAN+rVV10 single point of a slab in our DFT code, 3 runs (40 to 136 atoms): 52 to 540 s each on 16 vCPUs (AMD EPYC)."]}